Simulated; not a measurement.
{"formula": "SrP7", "space_group": "P2_1/c", "property": "orbital make-up of the electronic states", "method": {"name": "r²SCAN, with Löwdin's projections of the states", "program": "our DFT code", "known_error": "In our tests on 61 crystals, our DFT code and VASP agreed within 0.05 eV on a centre and 1 point on a share nine times in ten, but another choice of orbitals often changes a share by 10 to 60% of itself, and typically moves a centre by 0.1 eV, or by 0.3 for an early metal's d and 0.7 for a metal's p."}, "notes": ["Our DFT code projects the states on free atoms' orbitals, made orthogonal by Löwdin's method, and our own script averages over energy, so counts and shares are approximate.", "A shell's centre is the mean energy of the middle 80% of its filled states, over all its element's atoms, and its marks are the means around their 10% and 90% points. Its count includes its share of the bonds, so a formally empty shell has one too.", "Energies are from the valence-band top, and states are counted down to −17 eV. A shell may have gaps between its marks, so its centre is a mean and needn't be a level. Weight in a distant band can pull a mark far out, and the centre too.", "The shares of the highest filled and the lowest empty state are means over any states that are degenerate with them. Those within 0.3 eV can differ, since a flatter band nearby can outweigh that state.", "The rest of the states lies in shells that aren't named, such as most elements' outer s, or in no orbital, as between the atoms. Most metals' empty p shells aren't projected on, so their neighbours' counts and shares take in part of that weight.", "The empty d shell of Sr is projected on for the shares, and not for the counts.", "The d shell of Sr is wide enough to take in part of the neighbours' states, so its weight in the filled states can be too high.", "The remaining notes are on the crystal's structure and ground state.", "The gap in r²SCAN is typically 20 to 30% too narrow, by our tests."], "values": {"filled_shells": {"P 3p": {"electrons_per_atom": 3.5, "centre_eV": -3.86, "lower_mark_eV": -9.8, "upper_mark_eV": -0.9}}, "shares_within_0.3_eV_of_the_valence_band_top_percent": {"P 3p": 85, "Sr 4d": 7, "the rest": 8}, "shares_within_0.3_eV_of_the_conduction_band_bottom_percent": {"P 3p": 60, "Sr 4d": 12, "the rest": 27}, "shares_of_the_highest_filled_state_percent": {"P 3p": 87, "Sr 4d": 6, "the rest": 7}, "shares_of_the_lowest_empty_state_percent": {"P 3p": 61, "Sr 4d": 12, "the rest": 27}}, "structure": {"cell": {"a": 10.847, "b": 5.758, "c": 13.675, "beta": 124.22}, "sites": [["Sr", "4e", 0.2475, 0.1066, 0.2868], ["P", "4e", 0.0003, 0.537, 0.9199], ["P", "4e", 0.0432, 0.2033, 0.8699], ["P", "4e", 0.2125, 0.0526, 0.0433], ["P", "4e", 0.2157, 0.7053, 0.975], ["P", "4e", 0.3708, 0.5936, 0.277], ["P", "4e", 0.4119, 0.5638, 0.1378], ["P", "4e", 0.4167, 0.2163, 0.0708]], "relaxed_in": "r²SCAN", "starting_structure": "a guess, made by putting other elements into another crystal's structure, and relaxing or resizing it with learned potentials"}, "ground_state": {"method": "r²SCAN", "program": "our DFT code", "energy_above_hull_meV_per_atom": 0, "magnetic_order": "none"}, "run_times": {"this_property": ["Our DFT code, r²SCAN single point with density of states, 2 runs (32 atoms, 45 k-points, 300-point k-mesh for the density of states): 85 to 98 s each on 16 vCPUs (AMD EPYC).", "Of these, the runs added for the analysis of the shells (methods run: r²SCAN) used 23 vCPU-minutes.", "Of these, the runs added for the analysis of the band edges (methods run: r²SCAN) used 26 vCPU-minutes.", "A calculation may also rest on runs that weren't added for it."]}}